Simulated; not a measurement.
{"series": "Core-level shifts of the host's atoms around a guest on a site of Ga next to an interstitial H in In₀.₅Ga₀.₅As, with In and Ga in alternate (001) planes (the real alloy is mostly random)", "what_changes": "the guest and the charge, and with them at times the shape or the kind of site", "about": "These values are gathered from the members' own records, and the series may have further members that aren't given here. A pair of members is compared in the methods that have both. The methods disagree on it if two put it in opposite orders, each by more than any stated margin, and it's otherwise too close to tell if one is within that margin. Signs are counted likewise. A percentage is null where the mean size is within the margin. Agreement between methods doesn't show that they're right.", "quantities": [{"quantity": "the As 3d shift of any As that is bonded to H, or else of the defect's own As, or else of the one whose bonds it changes most, or if our count of bonds finds none, of the one within 5.5 Å that has the largest initial-state shift, against its own site in the perfect crystal (or, if it's on none, the mean of the sites), in eV", "methods_and_checks": ["Each is a ΔSCF shift in VASP, with a whole core hole, on r²SCAN's structure in a cell of 216 sites, and is positive for a higher binding energy. A small v is a vacancy. This method missed its lab check: r²SCAN's shifts of hosts' atoms were a mean 56% off those measured for the same bonds at surfaces, at interfaces and in films, mostly too large at charged defects and too small at neutral ones, and its shifts of guests were 89% off. That of Si–H in silicon had the wrong sign, and no metal's line was checked. This PAW file for As freezes the shallow 3d shell that holds the hole, which can put its shifts off, above all beside O or F. With one k-point, atoms that should be alike beside a deep defect in silicon can differ in their places and shifts, and the most shifted of them is the one given. This host's narrow gap probably gives it the same error."], "members": [{"member": "Be_Ga–H_i(0)", "note": "The As is on or near a site of its own, 1.5 Å from the nearest part of the defect, and has 1 H at 1.53 Å, 1 Ga at 2.47 Å and 2 In at 2.64 Å.", "r²SCAN": 0.53, "HSE06": 0.53, "PBEsol": 0.43}, {"member": "Si_Ga–H_i(0)", "note": "The As is on or near a site of its own, 2.4 Å from the nearest part of the defect, and has 1 Si at 2.38 Å, 1 Ga at 2.49 Å and 2 In at 2.65 Å. Another As shifts the other way, by -0.33 eV in r²SCAN.", "r²SCAN": 0.21, "HSE06": 0.21, "PBEsol": 0.18}, {"member": "Zn_Ga–H_i(0)", "note": "The As is on or near a site of its own, 1.5 Å from the nearest part of the defect, and has 1 H at 1.52 Å, 1 Ga at 2.46 Å and 2 In at 2.64 Å.", "r²SCAN": 0.51, "HSE06": 0.52, "PBEsol": 0.42}], "agreement": {"margin": 0.1, "all methods": {"on_each_member's_sign": {"agree": 3, "disagree": 0}, "on_each_pair's_order": {"agree": 2, "disagree": 0, "too_close_to_tell": 1}}, "HSE06 against r²SCAN": {"on_each_member's_sign": {"agree": 3, "disagree": 0}, "on_each_pair's_order": {"agree": 2, "disagree": 0, "too_close_to_tell": 1}, "mean_difference": 0.00333, "mean_absolute_difference_as_percent_of_the_mean_size": 0.8, "mean_absolute_difference_in_changes_between_members_as_percent_of_their_mean_size": 3.1}, "PBEsol against r²SCAN": {"on_each_member's_sign": {"agree": 3, "disagree": 0}, "on_each_pair's_order": {"agree": 2, "disagree": 0, "too_close_to_tell": 1}, "mean_difference": -0.0733, "mean_absolute_difference_as_percent_of_the_mean_size": 17.6, "mean_absolute_difference_in_changes_between_members_as_percent_of_their_mean_size": 21.9}}}]}